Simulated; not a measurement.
{"material": "P6₃/mmc C(0001) on I-42d AgGaS₂(110)", "family": "metals on semiconductors and insulators", "design": {"substrate": "AgGaS2", "film": "C P6_3/mmc", "fit": 1}, "method": "One abrupt interface between two stoichiometric slabs in vacuum, at 0 K, with the film strained to the substrate. Indices are on the axes of each space group's standard setting. Each crystal was relaxed beforehand in r²SCAN+rVV10 in VASP. The learned potential PET-MAD ranked its faces and endings, and with D3 chose the arrangement, and but for magnetic metals and some other magnets set the film's thinning and inner displacements and each slab's far face, which DFT holds as they are. r²SCAN+rVV10 in our DFT code (PAW, 480 eV, dipole correction) relaxed up to 6 Å on each side of the interface, and the same atoms of each slab alone, for up to three pairs of endings. The values are those of the pair with the highest work of separation less the cost of its two cuts, which is the potential's less what the bare slabs gain in DFT. Band edges are those of the unstrained bulk crystals in HSE06, plus any spin–orbit shift from r²SCAN in VASP, lined up by the atoms' potentials in each slab's middle, and followed to the interface along any field there.", "check_against_measurements": {"summary": "The barriers were compared with published measurements on 249 pairs, whatever face was measured and with a pair's two barriers related by its measured gap, and were 0.45 eV off for electrons and 0.53 for holes (root mean square), with the largest misses on wide gaps. Their differences between two substrates under one metal beat predicting none, though for electrons only narrowly without the gaps of over 5 eV, but those between two metals on one substrate didn't: they were 0.44 eV off against 0.38, though 70% of those measured at 0.2 eV or more had the right sign. The works were compared with those of 62 pairs, mostly from liquid drops on ceramics or glass and then raised by 28% (the median by which the solid metals' calculated surface energies exceed their liquids' measured surface tensions), and were 0.76 J/m² too high on average, most of all on nitrides, SiC and diamond, and their differences were worse than predicting none (1.04 against 0.54 J/m²). The dipole is unchecked. Where two metals' barriers were calculated to differ by 0.65 eV or more, the measured difference was typically a third of that, so a ranking of metals is the calculation's, and may not hold in real contacts. The 25 electron barriers that were calculated at 0.6 eV or less, with 1.5 eV or more for holes, were 0.5 eV too low on average. About a fifth of the library was added after this comparison: most of its magnets, ordered alloys and semimetals, every crystal of over 24 atoms, and those with Pr, Nd or a noble gas. Eleven electron barriers with those metals, seven of them Cr's, were then 0.77 eV off, or 0.43 without Cr on BN, which was 2.2 eV too low. Three more were stopped unfinished.", "properties": {"electron barrier": {"bar": "missed, with an error in a change of substrate of 0.63 eV, against a bar of 0.40 and 1.31 for predicting no change", "least_change_taken_as_resolved": "0.65 eV"}, "hole barrier": {"bar": "missed, with an error in a change of substrate of 0.80 eV, against a bar of 0.40 and 1.71 for predicting no change", "least_change_taken_as_resolved": "0.8 eV"}}, "failed": {"a barrier's change between two metals on one substrate": "an error of 0.44 eV, against a bar of 0.40 and 0.38 for predicting no change", "work of separation": "an error in a change of 1.04 J/m², against a bar of 0.45 and 0.54 for predicting no change"}}, "known_limit": "Against measurements of liquid metals on crystals with a gap, this method's works of separation did worse than predicting no change. They are those of ideal, clean faces, and can be many times the measured ones, above all on diamond, SiC and nitrides. Our DFT code often warns that a k-mesh, which is shifted off Γ, lacks the crystal's symmetry. For 107 bulk crystals with that warning, the HSE06 gaps were within 0.1 eV of VASP's. Its effect on the slabs is untested.", "warnings": ["Nothing tests how far the two crystals would react in time, or whether this interface could be grown. Other faces, endings or oxygen contents can give very different values."], "caution": "Some of these results are doubtful; see the notes after them.", "substrate": {"formula": "AgGaS2", "space_group": "I-42d", "lattice_lengths_A": [5.735, 5.735, 10.313], "face": "(110)", "cells_in_the_ending": 1, "outer_planes_before_relaxing": "AgGaS, S at 0.3 Å, AgGaS at 2.1 Å, S at 2.3 Å", "on_the_relaxed_bare_face": "each element's outermost atom lies at a depth of 0.0 Å for S, 1.0 Å for Ag and 1.0 Å for Ga", "hse06_gap_eV": 2.27, "r2scan_rvv10_gap_without_spin_orbit_coupling_eV": 1.56, "spin_orbit_coupling_included": true, "bare_ionisation_energy_eV": 6.52, "bare_electron_affinity_eV": 4.25}, "film": {"formula": "C", "space_group": "P6_3/mmc", "lattice_lengths_A": [2.456, 2.456, 6.64], "face": "(0001)", "cells_in_the_ending": 1, "outer_planes_before_relaxing": "C₂, C₂ at 3.3 Å", "note": "The lattice lengths are the unstrained crystal's, and the bare levels the strained film's.", "bare_work_function_eV": 4.19}, "fit": "8 cells of C(0001) on 1 of AgGaS₂(110), with [5-1-40] along [1-11], in 41.8 Å² and 108 atoms; the film is strained by +5.0% and −4.7% in the plane and +0.0% along its normal", "values": {"electron_barrier_eV": 0.15, "hole_barrier_eV": 2.12, "work_of_separation_J_per_m2": 0.24, "shortest_distance_across_A": 3.45, "interface_dipole_eV": -0.21}, "standard_errors": {"electron_barrier_eV": 0.2, "hole_barrier_eV": 0.2, "interface_dipole_eV": 0.2}, "definitions": {"electron_barrier_eV": "The substrate's conduction edge less the Fermi level.", "hole_barrier_eV": "The Fermi level less the substrate's valence edge.", "work_of_separation_J_per_m2": "The energy to part the interface into two relaxed slabs, with the film still strained.", "shortest_distance_across_A": "The shortest distance between an atom of the substrate and one of the film.", "interface_dipole_eV": "How far joining raises the film's levels against the substrate's, from where a common vacuum level puts them.", "standard_errors": "Rough allowances for tied endings, a field in a slab, charge in r²SCAN's bands or a semimetal's gap on the k-mesh. They aren't statistical, and leave out the method's own error."}, "search": ["the learned potential PET-MAD, with D3's dispersion, relaxed 32 placings, and has a work of separation of 0.16 J/m² for this one", "AgGaS₂ ends, before relaxing and in one cell of its face, in AgGaS, S at 0.3 Å, AgGaS at 2.1 Å, S at 2.3 Å", "C ends, before relaxing and in one cell of its face, in C₂, C₂ at 3.3 Å"], "other_endings": [], "bonding": "shortest distance across 3.45 Å (C–S, the film's atom first); contacts within 1.17 times their covalent radii and 0.7 Å of both atoms' shortest: none", "structure": {"cell_A": [[6.56, 0.0, 0.0], [-1.547, 6.375, 0.0], [0.0, 0.0, 50.4]], "symbols": "S Ag Ga S S Ag Ga S S Ag Ga S S Ag Ga S S Ag Ga S S Ag Ga S S Ag Ga S S Ag Ga S S Ag Ga S S Ag Ga S S Ag Ga S C C C C C C C C C C C C C C C C C C C C C C C C C C C C C C C C C C C C C C C C C C C C C C C C C C C C C C C C C C C C C C C C", "substrate_atoms": 44, "positions_from_the_learned_potential_A": [[2.85, 5.71, 7.65], [2.27, 3.53, 8.63], [6.1, 0.16, 8.68], [0.04, 2.32, 8.31], [-0.56, 5.52, 10.07], [1.96, 6.26, 9.96], [5.77, 3.25, 10.2], [3.64, 2.44, 10.42], [0.32, 2.53, 12.08], [6.54, 0.02, 12.26], [2.5, 3.18, 12.24], [2.63, 5.46, 12.36], [3.42, 2.27, 14.11], [-0.77, 3.19, 14.26], [3.28, -0.0, 14.26], [-0.44, 5.7, 14.42], [2.84, 5.7, 16.14], [2.51, 3.19, 16.29], [0.0, 0.0, 16.29], [0.14, 2.27, 16.45], [-0.63, 5.46, 18.17], [3.28, 0.0, 18.32], [-0.77, 3.19, 18.32], [3.61, 2.51, 18.47], [0.33, 2.51, 20.19], [0.0, 0.0, 20.35], [2.51, 3.19, 20.35], [2.65, 5.46, 20.5], [3.42, 2.27, 22.22], [-0.77, 3.19, 22.37], [3.28, -0.0, 22.37], [-0.44, 5.7, 22.53], [2.83, 5.72, 24.28], [2.47, 3.2, 24.37], [0.0, 0.01, 24.39], [0.11, 2.28, 24.57], [-0.58, 5.44, 26.23], [1.86, 6.14, 26.65], [5.7, 3.18, 26.45], [3.55, 2.4, 26.56], [0.24, 2.62, 28.36], [6.13, 0.19, 27.98], [2.22, 3.59, 27.91], [2.63, 5.43, 28.95], [5.39, 0.78, 42.75], [-0.32, 1.85, 42.75], [5.21, 0.52, 39.16], [4.6, 1.84, 39.16], [5.9, 1.42, 35.7], [0.19, 2.5, 35.7], [5.8, 1.29, 32.22], [5.19, 2.61, 32.22], [1.1, 1.57, 42.75], [1.95, 2.65, 42.75], [0.91, 1.32, 39.16], [0.31, 2.63, 39.16], [1.61, 2.22, 35.7], [2.45, 3.3, 35.7], [1.51, 2.09, 32.22], [0.9, 3.4, 32.22], [3.37, 2.37, 42.75], [4.21, 3.45, 42.75], [3.18, 2.12, 39.16], [2.57, 3.43, 39.16], [3.87, 3.02, 35.7], [4.72, 4.09, 35.7], [3.77, 2.89, 32.23], [3.17, 4.2, 32.24], [5.63, 3.17, 42.75], [-0.08, 4.24, 42.75], [5.45, 2.91, 39.16], [4.84, 4.23, 39.16], [-0.42, 3.81, 35.7], [0.43, 4.89, 35.7], [-0.52, 3.68, 32.22], [-1.13, 5.0, 32.23], [1.34, 3.96, 42.75], [2.19, 5.04, 42.75], [1.15, 3.71, 39.16], [0.55, 5.03, 39.16], [1.85, 4.61, 35.7], [2.69, 5.69, 35.7], [1.75, 4.48, 32.23], [1.14, 5.79, 32.23], [3.61, 4.76, 42.75], [4.45, 5.84, 42.75], [3.42, 4.51, 39.16], [2.81, 5.82, 39.16], [4.11, 5.41, 35.7], [6.51, 0.11, 35.7], [4.01, 5.28, 32.23], [4.95, 0.22, 32.23], [-0.69, 5.56, 42.75], [1.71, 0.26, 42.75], [-0.87, 5.31, 39.16], [0.07, 0.24, 39.16], [-0.18, 6.2, 35.7], [2.21, 0.91, 35.7], [-0.28, 6.07, 32.22], [0.66, 1.01, 32.22], [1.58, 6.35, 42.75], [3.97, 1.06, 42.75], [1.39, 6.1, 39.16], [2.33, 1.04, 39.16], [3.63, 0.63, 35.7], [4.48, 1.7, 35.7], [3.53, 0.5, 32.23], [2.93, 1.81, 32.22]], "relaxed_positions_A": [[2.85, 5.71, 7.65], [2.27, 3.53, 8.63], [6.1, 0.16, 8.68], [0.04, 2.32, 8.31], [-0.56, 5.52, 10.07], [1.96, 6.26, 9.96], [5.77, 3.25, 10.2], [3.64, 2.44, 10.42], [0.32, 2.53, 12.08], [6.54, 0.02, 12.26], [2.5, 3.18, 12.24], [2.63, 5.46, 12.36], [3.42, 2.27, 14.11], [-0.77, 3.19, 14.26], [3.28, 0.0, 14.26], [-0.44, 5.7, 14.42], [2.84, 5.7, 16.14], [2.51, 3.19, 16.29], [0.0, 0.0, 16.29], [0.14, 2.27, 16.45], [-0.63, 5.46, 18.17], [3.28, 0.0, 18.32], [-0.77, 3.19, 18.32], [3.61, 2.51, 18.47], [0.33, 2.51, 20.19], [0.0, 0.0, 20.35], [2.51, 3.19, 20.35], [2.65, 5.46, 20.5], [3.42, 2.27, 22.22], [-0.77, 3.19, 22.37], [3.28, 0.0, 22.37], [-0.44, 5.7, 22.53], [2.83, 5.74, 24.28], [2.5, 3.22, 24.39], [0.01, 0.01, 24.4], [0.13, 2.28, 24.58], [-0.57, 5.45, 26.24], [1.89, 6.16, 26.69], [5.75, 3.18, 26.47], [3.59, 2.4, 26.57], [0.27, 2.62, 28.38], [6.22, 0.18, 28.09], [2.27, 3.57, 27.97], [2.67, 5.45, 28.95], [5.31, 0.7, 42.39], [-0.4, 1.78, 42.39], [5.12, 0.45, 38.8], [4.52, 1.76, 38.8], [5.88, 1.42, 35.47], [0.17, 2.5, 35.47], [5.8, 1.31, 32.11], [5.19, 2.62, 32.1], [1.02, 1.5, 42.39], [1.86, 2.57, 42.39], [0.83, 1.25, 38.8], [0.22, 2.56, 38.8], [1.59, 2.22, 35.47], [2.44, 3.3, 35.47], [1.51, 2.11, 32.11], [0.9, 3.42, 32.12], [3.28, 2.29, 42.39], [4.13, 3.37, 42.39], [3.1, 2.04, 38.8], [2.49, 3.36, 38.8], [3.85, 3.02, 35.47], [4.7, 4.09, 35.47], [3.77, 2.9, 32.12], [3.17, 4.22, 32.13], [5.55, 3.09, 42.39], [-0.16, 4.17, 42.39], [5.36, 2.84, 38.8], [4.76, 4.15, 38.8], [-0.44, 3.81, 35.47], [0.41, 4.89, 35.47], [-0.52, 3.7, 32.11], [-1.13, 5.01, 32.11], [1.26, 3.89, 42.39], [2.1, 4.96, 42.39], [1.07, 3.64, 38.8], [0.46, 4.95, 38.8], [1.83, 4.61, 35.47], [2.67, 5.69, 35.48], [1.75, 4.5, 32.14], [1.14, 5.81, 32.12], [3.52, 4.68, 42.39], [4.37, 5.76, 42.39], [3.34, 4.43, 38.8], [2.73, 5.75, 38.8], [4.09, 5.41, 35.47], [6.49, 0.11, 35.47], [4.01, 5.3, 32.13], [4.95, 0.23, 32.13], [-0.77, 5.48, 42.39], [1.62, 0.18, 42.39], [-0.96, 5.23, 38.8], [-0.02, 0.17, 38.8], [-0.2, 6.2, 35.47], [2.19, 0.91, 35.47], [-0.28, 6.09, 32.11], [0.66, 1.03, 32.1], [1.5, 6.28, 42.39], [3.89, 0.98, 42.39], [1.31, 6.03, 38.8], [2.25, 0.96, 38.8], [3.61, 0.63, 35.47], [4.46, 1.71, 35.47], [3.53, 0.51, 32.12], [2.93, 1.82, 32.11]], "largest_force_eV_per_A": 0.144}, "notes_on_the_results": {"warnings": ["The Fermi level has reached r²SCAN's own conduction band, whose carriers hold it back, so the barriers are less sure. The edges are read just behind the relaxed atoms.", "C has few states at its Fermi level, which its faces, strain or doping can therefore move, and it's calculated without spin–orbit coupling."]}, "run_times": ["structure search with the learned potential PET-MAD and D3 (108 atoms): 309 s on 16 vCPUs (AMD EPYC).", "r²SCAN+rVV10 potentials and edges of a bulk crystal in our DFT code (8 atoms): 6 s on 16 vCPUs (AMD EPYC).", "HSE06 band edges of a bulk crystal in our DFT code (8 atoms): 11 s on 16 vCPUs (AMD EPYC).", "r²SCAN+rVV10 relaxation of a slab in our DFT code, 3 runs (44 to 108 atoms): 58 to 1,221 s each on 16 vCPUs (Intel Xeon).", "r²SCAN+rVV10 single point of a slab in our DFT code (108 atoms): 302 s on 60 vCPUs (Intel Xeon).", "r²SCAN+rVV10 single point of a slab in our DFT code, 2 runs (44 to 64 atoms): 94 to 212 s each on 16 vCPUs (Intel Xeon)."]}